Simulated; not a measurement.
{"formula": "BeHI", "space_group": "Cmc2_1", "property": "orbital make-up of the electronic states", "method": {"name": "r²SCAN+rVV10, with Löwdin's projections of the states", "program": "our DFT code", "known_error": "In our tests on 61 crystals, our DFT code and VASP agreed within 0.05 eV on a centre and 1 point on a share nine times in ten, but another choice of orbitals often changes a share by 10 to 60% of itself, and typically moves a centre by 0.1 eV, or by 0.3 for an early metal's d and 0.7 for a metal's p."}, "notes": ["Our DFT code projects the states on free atoms' orbitals, made orthogonal by Löwdin's method, and our own script averages over energy, so counts and shares are approximate.", "A shell's centre is the mean energy of the middle 80% of its filled states, over all its element's atoms, and its marks are the means around their 10% and 90% points. Its count includes its share of the bonds, so a formally empty shell has one too.", "Energies are from the valence-band top, and states are counted down to −12 eV, or −17 for I 5p. A shell may have gaps between its marks, so its centre is a mean and needn't be a level. Weight in a distant band can pull a mark far out, and the centre too.", "The shares of the highest filled and the lowest empty state are means over any states that are degenerate with them. Those within 0.3 eV can differ, since a flatter band nearby can outweigh that state.", "These states are calculated without spin–orbit coupling, which would split I 5p.", "The remaining notes are on the crystal's structure and ground state.", "The gap in r²SCAN+rVV10 is typically 20 to 30% too narrow, by our tests."], "caution": "Some of these results are doubtful; see the notes after them.", "structure": {"cell": {"a": 3.854, "b": 14.629, "c": 4.241}, "sites": [["Be", "4a", 0, 0.0489, 0], ["H", "4a", 0, 0.0352, 0.3334], ["I", "4a", 0, 0.3576, 0.3825]], "relaxed_in": "r²SCAN+rVV10", "starting_structure": "a guess, made by putting other elements into another crystal's structure, and relaxing or resizing it with learned potentials"}, "values": {"filled_shells": {"H 1s": {"electrons_per_atom": 1.1, "centre_eV": -4.24, "lower_mark_eV": -6.1, "upper_mark_eV": -1.2}, "I 5p": {"electrons_per_atom": 5.1, "centre_eV": -1.58, "lower_mark_eV": -3.4, "upper_mark_eV": -0.4}}, "shares_within_0.3_eV_of_the_valence_band_top_percent": {"I 5p": 93, "H 1s": 4, "the rest": 3}, "shares_within_0.3_eV_of_the_conduction_band_bottom_percent": {"I 5p": 7, "H 1s": 1, "the rest": 92}, "shares_of_the_highest_filled_state_percent": {"I 5p": 99, "the rest": 1}, "shares_of_the_lowest_empty_state_percent": {"I 5p": 3, "H 1s": 1, "the rest": 96}}, "ground_state": {"method": "r²SCAN+rVV10", "program": "our DFT code", "energy_above_hull_meV_per_atom": 0, "magnetic_order": "none"}, "notes_on_the_results": {"notes": ["The rest of the states lies in shells that aren't named, such as most elements' outer s, or in no orbital, as between the atoms. At the conduction-band bottom it is so large that the named shells are a poor description."]}, "run_times": {"this_property": ["Our DFT code, r²SCAN+rVV10 single point with density of states (6 atoms, 294 k-points, 2,925-point k-mesh for the density of states): 20 s on 16 vCPUs (Intel Xeon)."]}}